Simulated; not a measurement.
{"formula": "Fr2LiGa3F12", "space_group": "R-3m", "property": "effective masses", "method": {"name": "r²SCAN without spin–orbit coupling or phonons, as the bare bands' conductivity masses, averaged over each edge's carriers at 300 K", "program": "The DFT code and BoltzTraP2 26.3.1"}, "notes": ["A carrier's mass is the harmonic mean over directions.", "The distance to the next band is the least at one k-point, among the states within 0.1 eV of the edge.", "Spin–orbit coupling on its heavy atoms can change the masses markedly.", "Coordinates of k are in the reciprocal axes of the conventional cell.", "The remaining notes are on the crystal's structure and ground state.", "Nearly all the compounds of Fr from which the hull is built are copies of like elements' compounds, so a missing competing phase is likelier than usual.", "The gap of a halide in r²SCAN is typically 25 to 35% too narrow, by our tests."], "caution": "Some of these results are doubtful; see the notes after them.", "structure": {"cell": {"a": 7.274, "c": 17.676}, "sites": [["Fr", "6c", 0, 0, 0.371], ["Li", "3a", 0, 0, 0], ["Ga", "9d", 0.5, 0, 0.5], ["F", "18h", 0.1273, 0.8727, 0.1868], ["F", "18h", 0.1332, 0.8668, 0.9337]], "relaxed_in": "r²SCAN", "starting_structure": "a guess, made by putting other elements into another crystal's structure, with its cell estimated from like compounds, by learned potentials and a fit to DFT's volumes"}, "values": {"electron_mass_mₑ": 0.51, "electron_masses_by_direction_mₑ": {"in the ab plane": 0.5, "along c": 0.53}, "electron_density_of_states_mass_mₑ": 0.5, "effective_density_of_conduction_states_at_300_K_per_cm3": 8.9e+18, "conduction_bottom_at": "Γ", "distance_to_the_next_conduction_band_eV": 3.32, "hole_mass_mₑ": 11, "hole_masses_by_direction_mₑ": {"in the ab plane": 13, "along c": 8.7}, "hole_density_of_states_mass_mₑ": 21, "effective_density_of_valence_states_at_300_K_per_cm3": 2.4e+21, "valence_top_at": "near k = (0.28, 0, 1.28)", "distance_to_the_next_valence_band_eV": 0.0}, "ground_state": {"method": "r²SCAN", "program": "dft", "energy_above_hull_meV_per_atom": 0, "magnetic_order": "none"}, "notes_on_the_results": {"on_the_method": {"known_error": "We have no test on bands as narrow as its holes', whose masses depend strongly on the functional, and whose real carriers often hop as small polarons, while in our tests the electrons' masses of 12 semiconductors were 8% off HSE06's."}}, "run_times": {"this_property": ["r²SCAN single point with band energies, 2 runs (18 atoms, 50 k-points): 22 s (bands at 1 k-point) and 41 s (bands at 32 k-points) on 4 vCPUs (Intel Xeon).", "r²SCAN single point with band energies, 4 runs (18 atoms, 50 k-points): from 9 s (bands at 96 k-points) to 26 s (bands at 320 k-points) on 16 vCPUs, summing to 69 s.", "BoltzTraP2, band interpolation and Boltzmann transport (18 atoms, 12 bands, 279 irreducible k-points): 5 s on 4 vCPUs (AMD EPYC).", "Together these used 23 vCPU-minutes."]}}